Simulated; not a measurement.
{"formula": "NaCa3SbO6", "space_group": "R-3c", "property": "band gap", "method": {"name": "HSE06, without phonons or spin–orbit coupling, but for the values that name the coupling", "program": "dft", "known_error": "In our tests on crystals other than halides to which it gave 4 to 6 eV, HSE06 missed 14 measured band gaps by 0.4 eV on average, nearly always too narrow, and 28 edges of absorption by as much, either way."}, "notes": ["HSE06's band edges were sought on its k-mesh, at points where the ground state's bands lie at or near their edges, and where its own levels pointed to a narrower gap. So a place that symmetry doesn't fix is usually taken from those bands, and is only rough.", "The change that spin–orbit coupling makes to the gap is from HSE06 made self-consistent with it.", "Coordinates of k are in the reciprocal axes of the conventional cell."], "structure": {"cell": {"a": 9.391, "c": 11.206}, "sites": [["Na", "6a", 0, 0, 0.25], ["Ca", "18e", 0.3443, 0, 0.25], ["Sb", "6b", 0, 0, 0], ["O", "36f", 0.0358, 0.1905, 0.3998]], "relaxed_in": "r²SCAN", "starting_structure": "a guess, made by putting other elements into another crystal's structure, and relaxing or resizing it with learned potentials"}, "values": {"band_gap_eV": 5.14, "gap_type": "indirect", "valence_top_at": "near k = (0, 0, 1.34)", "conduction_bottom_at": "Γ", "least_direct_gap_eV": 5.39, "least_direct_gap_at": "Γ", "band_gap_with_spin_orbit_eV": 5.15, "least_direct_gap_with_spin_orbit_eV": 5.38}, "ground_state": {"method": "r²SCAN", "program": "dft", "energy_above_hull_meV_per_atom": 0, "band_gap_eV": 4.12, "band_gap_with_spin_orbit_eV": 4.12, "magnetic_order": "none"}, "run_times": {"this_property": ["HSE06 single point with band energies, 2 runs (22 atoms, 3×3×3 k-mesh): 17 s (bands at 1 k-point) and 29 s (bands at 4 k-points) on 16 vCPUs (AMD EPYC).", "HSE06+SOC single point with band energies (22 atoms, 3×3×3 k-mesh, bands at 1 k-point): 70 s on 32 vCPUs (AMD EPYC).", "Together these used 50 vCPU-minutes."]}}